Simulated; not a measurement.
{"film": "amorphous Ga–Zn oxide (Ga:Zn = 1:2)", "defect": "one F in place of an O", "series": "F atoms in place of O in amorphous Ga–Zn oxide (Ga:Zn = 1:2), from site to site", "method": "Plane-wave PAW DFT in our DFT code, at the one k-point (¼, ¼, ¼) and at the film's own fixed lattice. r²SCAN found the structures, with the middle of a smooth cutoff at 330 eV in the searches and then at 540 eV. HSE06, DD-PBE0 and HISS are single points at those structures, at 510 eV. DD-PBE0 has 1/ε∞ = 0.302 of exact exchange, by the film's calculated ε∞, and HISS is a double range-separated hybrid. An even number of electrons was relaxed without spin, and then tested for a lower magnetic state in r²SCAN, but not in the hybrids. \"HSE06, relaxed\" is no single point, but has each structure converged again in HSE06. At each charge DFT relaxed starting structures about the site. Where a first round of those gave a form of the wanted sort, with an even number of electrons, a learned potential proposed more. The lowest form of that sort was taken, which needn't be the lowest in the cell. Where hops were searched, it then settled, step by step, into any lower minimum that it reaches with its charge kept, either over less than 0.2 eV or, if that minimum is no hop away, by a way no higher than its lowest hop. The film wasn't annealed about it. At +1 it's the ion F⁻ at the chosen O's site, or within 2.5 Å of it. At −1, r²SCAN searched for a form that traps two further electrons on metals, of which one lies within 4.2 Å of that site or of the ion. Where there is none, or the level (+1/−1) lies over the conduction edge, it's a shallow donor as far as this search shows, and any such trap is at most metastable. Its starts had the ion at or beside its site, so that form and level are for an ion that has had no time to diffuse away. Parting into a neutral vacancy and a distant ion is often lower, and is estimated apart, where both were calculated. That adds the vacancy's formation energy to that of the added ion that is its cell's lowest in r²SCAN, with no interaction or barrier. Charge 0 wasn't searched, since all three traps of one electron that we tested gave it to the band in a larger cell. A hop moves the defect by over 1.5 Å, or changes which anions are bonded to each other. It keeps its charge all the way, and in r²SCAN has a barrier back of at least 0.15 eV. Ways on which the charge leaves for a band weren't aimed at, and don't count. A move of under 2.5 Å counts only if the ion both loses a metal and gains one. Changing places with an O was hardly searched. A hop may only cross the void that it's in, and leaving that can take several times as much, so the lowest doesn't show how mobile it is. Its hops were aimed at places between the film's atoms. Most leave its own site vacant, though an O may move in. Those by way of a second vacancy, which may be far lower, weren't searched. A hop's barrier is r²SCAN's highest saddle over the start, with no zero-point energy or correction for images. Where it has several, those within 0.1 eV of that one were tested too, and some lower ones, as where its prefactor is large. Its rate adds the waiting time over any of them that lengthens the wait by a quarter or more in some method. An untested one may still be the slowest. A rate is along that one way, and counts no time in any minimum but the start. A hop's end may fall further. A single hop may be undone, so these aren't the activation energies of diffusion. Climbing-image nudged elastic bands (NEBs) ran towards the likeliest neighbouring minima. A saddle was sought at each hump, and any that converged was relaxed down both sides, until saddles, or NEBs with no hump, joined the two ends, or a few rounds had run. The lowest hops found are given, with each sort of end in turn. Rates are from harmonic transition-state theory with quantum modes and no thermal expansion, times Skodje and Truhlar's tunnelling factor for a parabolic barrier. A prefactor is one saddle's rate divided by exp(−barrier/kT), so it includes the zero-point energy, which the barrier leaves out. Every method's rate has r²SCAN's prefactor, in which any other mode within 15 cm⁻¹ of zero counts as 15. The modes are the whole cell's, at the lower cutoff. Structures and charges are r²SCAN's. A way that was still unjoined after a few rounds of NEBs was dropped, unless those put it under every joined hop, in which case more were run. In, Ga and Zn count as bonded to O, F or N within 2.65, 2.35 and 2.5 Å, and to Cl within 0.35 more. Two anions are bonded within 2.1 Å, or 2.3 with Cl. A metal's count of O leaves out an added O₂. Its bond to O is broken or made if it passes that length by 0.15 Å on both sides.", "film's_making": "The film is modelled by 7 cubic, periodic and stoichiometric cells of 156 atoms, with no surface and no hydrogen of their own. A learned potential cooled each from a melt, at 30 K/ps from 1,900 to 700 K, at no pressure. Most compositions were cooled more slowly, but those like this one then tend to crystallise. 1 more of this film's cells was dropped for beginning to crystallise. r²SCAN relaxed the cells to zero pressure, though a cube keeps a shear stress of about 1 GPa, and aged them: it put a vacancy (neutral, and +2) or a proton at each O, or a hydride beside each metal atom, relaxed, undid that and relaxed again, and kept any form that was over 0.04 eV lower with no O–O or metal–metal bond. A wider search can still find lower ones. A sputtered or ALD film isn't made so, and its structure may differ.", "known_errors": "At 14 sites of seven such defects in two compositions, r²SCAN's search was repeated with about twice the starts and paths. Two, of F and Cl in an O's place, found lower starts and hadn't ended. Of the others' 14 lowest barriers, eight stayed within 0.05 eV, and six fell, by 3 to 23%, so a lower hop is often missed. Converged again in cells four times as large, in r²SCAN at the lower cutoff, 13 barriers moved by 0.06 eV (root mean square; 4% of their mean), and one of them by about 20%. Another, which moves 26 atoms, didn't converge there. At the same structures, 94 r²SCAN barriers, none of them O₂'s, differed in VASP by 0.05 eV (root mean square; 4% of their mean), and the oxide ion's by 9%. Against the RPA at the same structures, 131 barriers of F, Cl, N₂ and the oxide ion differed by 8% in r²SCAN, 4% in HSE06, 5% in DD-PBE0 and 14% in HISS (root mean squares, over their mean of 1.3 eV). These defects' prefactors weren't tested, and nor was the harmonic approximation.", "lab_check": "We know of no measured barrier or rate that is surely this defect's, so these values are unchecked.", "cell": {"atoms": "Ga24 Zn48 O84", "side_Å": 12.45, "film's_density_g/cm³": 5.14}, "site": "cell 2, site 134 (Zn4), an O that was chosen at random, apart from its cell's others", "charges": [{"charge": "+1", "start": {"it_is": "a fluoride ion", "its_anions": [{"atom": "F", "its_metals_(and_how_many_O_each_has)": "Zn at 1.98 Å (3 O), Zn at 1.99 Å (3 O)", "Bader_charge_e": -0.78}]}, "search": "36 relaxations at neighbouring places, 35 NEBs and 28 saddles, some of which may be the same", "hops": [{"hop": "F moves to another place", "its_move_Å": 4.03, "its_metals": {"kept": "none", "lost": "Zn2", "gained": "GaZn"}, "from_its_site_at_the_start_and_the_end_Å": [0.4, 4.4], "an_O_ends_within_1_Å_of_where_it_was": false, "saddles_on_the_way": 4, "film's_change": {"furthest_move": "F by 4.03 Å", "move_over_0.5_Å": "1 F, 5 Zn, 3 Ga and 6 O", "bonds_broken": "2 Ga–O and 5 Zn–O", "bonds_made": "3 Ga–O and 6 Zn–O"}, "saddle": {"its_unstable_mode_moves_most": "F", "its_anions": [{"atom": "F", "its_metals_(and_how_many_O_each_has)": "Zn at 1.96 Å (3 O), Zn at 2.15 Å (4 O)", "Bader_charge_e": -0.77}], "atoms_within_3.5_Å_of_the_moving_F_xyz": "F 0.00 0.00 0.00; Zn 1.59 -1.11 -0.30; Zn -0.53 -0.57 -2.01; O 0.15 -2.35 0.81; O 1.46 -0.15 -2.07; O -1.24 1.22 -2.14; O -1.17 -0.12 2.61; Zn 0.29 -1.31 2.53; Ga -1.18 -2.77 -0.42; Zn 0.75 1.49 -2.78; O -0.17 -2.56 -2.02", "imaginary_wavenumber_cm⁻¹": 80}, "end": {"it_is": "a fluoride ion", "its_anions": [{"atom": "F", "its_metals_(and_how_many_O_each_has)": "Ga at 1.90 Å (4 O), Zn at 2.10 Å (4 O)", "Bader_charge_e": -0.79}]}, "end_over_the_start_eV": {"r²SCAN": 0.62, "HSE06": 0.74, "DD-PBE0": 0.73, "HISS": 0.78, "HSE06, relaxed": 0.74}, "barrier_eV": {"r²SCAN": 1.8, "HSE06": 1.87, "DD-PBE0": 1.87, "HISS": 1.93, "HSE06, relaxed": 1.88}, "barrier's_range_across_methods": {"eV": 0.13, "percent_of_their_mean": 7}, "zero-point_change_eV": 0.0, "rates": {"100 °C": {"prefactor_THz": 2.2, "log10_of_the_rate_per_second": {"r²SCAN": -11.9, "HSE06": -13.0, "DD-PBE0": -12.9, "HISS": -13.7, "HSE06, relaxed": -13.0}, "range_in_decades": 1.8}, "250 °C": {"prefactor_THz": 2.3, "log10_of_the_rate_per_second": {"r²SCAN": -5.0, "HSE06": -5.7, "DD-PBE0": -5.7, "HISS": -6.3, "HSE06, relaxed": -5.7}, "range_in_decades": 1.3}, "400 °C": {"prefactor_THz": 2.3, "log10_of_the_rate_per_second": {"r²SCAN": -1.1, "HSE06": -1.7, "DD-PBE0": -1.6, "HISS": -2.1, "HSE06, relaxed": -1.7}, "range_in_decades": 1.0}}, "notes": ["Much of the cell rearranges on the way, so its barrier and prefactor may depend strongly on the cell's size."]}], "barriers_of_the_other_hops_that_were_found,_in_r²SCAN_at_the_lower_cutoff_eV": [1.81, 1.96, 2.4, 3.53, 3.53, 3.62], "notes": ["While its hops were searched, it settled 0.53 eV under the first search's lowest form, in r²SCAN, and they start from there."]}], "note_on_the_runs": "A run of rough relaxations has up to four, with the time of all and the steps of the longest.", "run_times": ["rough r²SCAN relaxations of a search, in our DFT code, 10 runs (156 atoms): 237 to 874 s each on 4 vCPUs (AMD EPYC, AMD EPYC 9755, Intel Xeon).", "rough r²SCAN bands, with their saddles and descents, in our DFT code, 35 runs (156 atoms): 237 to 3,653 s each on 4 vCPUs (AMD EPYC, AMD EPYC 9755, Intel Xeon).", "r²SCAN saddle search and single point, in our DFT code (156 atoms): 551 s on 8 vCPUs (Intel Xeon).", "single points in HSE06, DD-PBE0, HISS, with the search for lower states, in our DFT code, 2 runs (156 atoms): 36 s each on one H100.", "HSE06 saddle search and single point, in our DFT code (156 atoms): 24 s on one H100.", "r²SCAN relaxation and single point, in our DFT code (156 atoms): 221 s on 8 vCPUs (AMD EPYC 9755).", "HSE06 relaxation and single point, in our DFT code (156 atoms): 22 s on one H100.", "the whole cell's rough r²SCAN force constants, by finite differences, in our DFT code, 2 runs (156 atoms): 163 to 180 s each on one H100."]}